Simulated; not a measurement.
{"reaction": "Rh(Me-amd)(CO)2 + GeH4 → RhH(CO)2 + GeH3N(C(CH3)(NCH3))(CH3)", "what": "Exchange of ligands in the gas: Me-amd on Rh changes places with H on the Ge of GeH4.", "abbreviations": {"Me-amd": "N,N'-dimethylacetamidinate, C4H9N2"}, "about": "One reaction of two uncharged molecules in the gas. The first is a precursor for atomic layer or chemical vapour deposition, a fragment of one or the product of its earlier exchanges, and the other a co-reactant, etchant, by-product or radical that it may meet. Such reactions run where doses overlap, and are only analogues of those on a surface. The reaction was listed by rule, so the same pair may react faster in another way, and its molecules may never have been made. Each is taken as a monomer, though some, such as BH3 and many of Al's, dimerise. Formulas show which atoms are joined, and no multiple bonds.", "method": {"program": "PySCF 2.15.1, in Gaussian basis sets with density fitting. Elements beyond Kr have scalar-relativistic core potentials, and lighter ones no relativity.", "search": "The learned potential OrbMol-v2 searched each molecule's shapes, conformers and spins. It sought the path from random guesses with the bonds half made, and by drawing the free molecules together, and followed each saddle down on both sides. Isomers of one complex are taken to interconvert freely.", "structures": "The lowest few forms of each molecule and the lowest path's saddles were relaxed in ωB97X-D3(BJ), in def2-TZVP with def2-SVP on C and H. So were that path's intermediates, and the reactants' complex and the deepest one where the potential binds them by over 34 kJ/mol, in one whole spin. That functional also gave the harmonic vibrations (by finite differences), the dipoles, the Mayer bond orders and the Hirshfeld charges, whose free atoms are spherical, spin-restricted Hartree–Fock ones.", "energies": "Single points on those structures in def2-TZVPD, with no counterpoise correction. ωB97M-V is the main method, and each molecule has the spin that is lowest in it. Open shells are unrestricted, and so is a singlet saddle, pair's complex or molecule with a partly filled d shell, where ωB97X-D3(BJ) finds that lower. Those states were tested for stability only in that functional, from which the others start. The d⁰ molecules of Cr, Ru and Os were tested too, unless a doubt says otherwise, but are taken as open shells only where all four functionals prefer that by 8 kJ/mol or more, since exact exchange favours it. Other singlet molecules are restricted and untested. r²SCAN has no exact exchange, and usually puts barriers too low. Spin–orbit coupling is left out, but for the levels of free O, OH and halogen atoms, which are from separate first-order PBE0 runs in our DFT code.", "thermal_terms": "Ideal gases at 1 bar, of rigid rotors with unscaled harmonic vibrations, each in one conformer. The entropy of modes under about 100 cm⁻¹ is damped by Grimme's formula. All the methods share these terms.", "rates": "Transition-state theory from the free reactants over each saddle, with Eckart's tunnelling. That is in series with their meeting, as hard spheres 5 Å across, and with the products' parting, by detailed balance with such a meeting (or for a single product, with its falling apart at kT/h). They're forward rates, in the limit of high pressure, with any complex in a steady state. An error of 10 kJ/mol changes one eightfold at 300 °C. The shared entropies' error can be tenfold too, and isn't in the spread."}, "known_errors": ["Against measurements on small molecules, ωB97M-V missed three of our five marks. Its reaction enthalpies are off by 7 kJ/mol on average (8%) in 27 cases with no transition metal, which passed, and by 20 (24%) in 14 with one, which missed. Its 16 rates of abstraction are off threefold on average, which passed. Its 12 other rates are off twentyfold, and their changes between like cases by 106%, which missed. The worst are its only two of transition metals: Ti(NMe2)4 with NH3 is ten million times too slow, for no known reason, and Fe(CO)4 with H2, which changes spin, 20,000 times too fast. Its 20 activation energies are off by 7 kJ/mol (42%), which missed. In that order CCSD(T), which lacks that Ti case, is off by 6%, 16%, elevenfold, eightfold and 21%. Four more cases have no calculated rate. Nearly all the rates are of silanes and germanes, and none is of Mo, W, Ru, Rh or Ir, nor of an exchange between centres, a silylation, an addition to an oxo or a transfer of O.", "In 47 random cases with a rate, most of them small, a separate search from other random starts gave one over ten times higher in 1 (2%), by 300,000 times, and over ten times lower in 2.", "DFT refines only the potential's lowest saddle for a stage, unless that fails. "], "molecules": {"Rh(Me-amd)(CO)2": {"spin": "singlet", "reacting_bonds": ["Rh–N 2.07 Å, order 0.47; summed over that group's 2 donor atoms, 0.93"], "charges_e": ["Rh +0.22"], "dipole_D": 3.68, "symmetry_number": 1}, "GeH4": {"spin": "singlet", "reacting_bonds": ["Ge–H 1.53 Å, order 0.96"], "charges_e": ["Ge +0.24"], "dipole_D": 0.0, "symmetry_number": 12}, "RhH(CO)2": {"spin": "singlet", "reacting_bonds": ["Rh–H 1.52 Å, order 0.92"], "charges_e": ["Rh +0.08"], "dipole_D": 1.56, "symmetry_number": 1}, "GeH3N(C(CH3)(NCH3))(CH3)": {"spin": "singlet", "reacting_bonds": ["Ge–N 1.87 Å, order 0.89; summed over that group's 2 donor atoms, 1.03"], "charges_e": ["Ge +0.33"], "dipole_D": 2.56, "symmetry_number": 1}}, "reaction_enthalpy_at_298_K_kJ_mol": {"ωB97M-V": 117.5, "PW6B95-D3(BJ)": 119.8, "PBE0-D3(BJ)": 124.7, "r²SCAN-D4": 143.1, "range": "25.6 kJ/mol, 20% of their mean size", "signs": "agree"}, "of_which_zero_point_kJ_mol": -0.3, "reaction_entropy_at_298_K_J_mol_K": 47.8, "ωB97M-V_reaction_free_energy_at_1_bar_kJ_mol": {"100 °C": 99.3, "200 °C": 93.8, "300 °C": 88.2, "400 °C": 82.5}, "paths": [{"whole_spin": "singlet", "tries": 240, "path": "The lowest found. A lower one may exist.", "stages": [{"saddle_between": "the reactants' complex and the products' complex, by descents on the potential, whose saddle is like this one", "imaginary_mode_cm-1": "37i", "enthalpy_over_the_free_reactants_at_298_K_kJ_mol": {"ωB97M-V": 56.4, "PW6B95-D3(BJ)": 57.6, "PBE0-D3(BJ)": 54.0, "r²SCAN-D4": 55.8, "range": "3.6 kJ/mol, 6% of their mean size", "signs": "agree"}, "of_which_zero_point_kJ_mol": 6.5, "entropy_at_298_K_J_mol_K": -155.9, "parting": ["Rh–N 2.05 Å, order 0.41; summed over that group's 2 donor atoms, 0.52", "Ge–H 1.62 Å, order 0.60"], "forming": ["Rh–H 1.77 Å, order 0.36", "Ge–N 2.69 Å, order 0.13"], "other_bonds_between_the_two": ["Rh–Ge 2.80 Å, order 0.26"], "charge_on_the_first_reactants_atoms_e": -0.03, "structure_Å": "Rh 0.00 0.00 0.00; C 1.80 -0.44 2.57; H 2.47 -0.82 1.79; H 2.38 0.29 3.17; H 1.54 -1.29 3.24; N 0.64 0.15 1.94; C -0.28 0.85 2.62; C -0.09 1.07 4.11; H 0.09 0.11 4.62; H -0.96 1.54 4.57; H 0.79 1.71 4.29; N -1.28 1.30 1.92; C -2.34 2.08 2.53; H -2.91 1.52 3.28; H -1.98 3.02 3.00; H -3.05 2.38 1.74; C -0.52 -0.08 -1.80; O -0.83 -0.13 -2.90; C 0.17 -1.85 0.11; O 0.33 -2.98 0.20; Ge -0.50 2.75 -0.21; H -0.29 3.69 0.97; H -1.95 2.39 -0.52; H 0.06 3.46 -1.47; H 0.67 1.63 -0.13"}], "lowest_complexes_found": [{"what": "the products' complex", "enthalpy_over_the_free_reactants_at_298_K_kJ_mol": {"ωB97M-V": -8.1, "PW6B95-D3(BJ)": -1.0, "PBE0-D3(BJ)": -5.4, "r²SCAN-D4": -2.8, "range": "7.1 kJ/mol, of values near zero", "signs": "too near zero to tell"}, "entropy_at_298_K_J_mol_K": -149.3, "parting": ["Rh–N 2.11 Å, order 0.33", "Ge–H 3.62 Å, order 0.00"], "forming": ["Rh–H 1.63 Å, order 0.84", "Ge–N 1.89 Å, order 0.81"], "other_bonds_between_the_two": ["Rh–Ge 3.02 Å, order 0.16"], "charge_on_the_first_reactants_atoms_e": 0.0}]}], "rates": {"°C": [100, 200, 300, 400], "log10_rate_constant_cm3_per_molecule_and_s": {"ωB97M-V": [-23.5, -20.7, -19.4, -18.5], "PW6B95-D3(BJ)": [-23.9, -20.9, -19.5, -18.6], "PBE0-D3(BJ)": [-24.5, -20.9, -19.2, -18.4], "r²SCAN-D4": [-27.1, -22.7, -20.0, -18.6], "range": [3.6, 2.0, 0.8, 0.2]}, "ωB97M-V_log10_chance_per_collision": [-14.0, -11.2, -10.0, -9.1], "ωB97M-V_limited_at_300_°C_by": "a saddle", "ωB97M-V_tunnelling_factor_at_the_highest_saddle": [1.0, 1.0, 1.0, 1.0]}, "run_times": ["search over shapes, conformers and spins, with the learned potential OrbMol-v2, 4 runs (5 to 20 atoms): 10 to 113 s each on 4 vCPUs (AMD EPYC, Intel Xeon).", "ωB97X-D3(BJ) relaxations and vibrations, and single points in four functionals, in PySCF, 2 runs (6 to 20 atoms): 927 to 1,319 s each on 16 vCPUs (AMD EPYC).", "ωB97X-D3(BJ) relaxations and vibrations, and single points in four functionals, in PySCF (5 atoms): 24 s on 4 vCPUs (AMD EPYC).", "ωB97X-D3(BJ) relaxations and vibrations, and single points in four functionals, in PySCF (19 atoms): 1,097 s on 8 vCPUs (AMD EPYC).", "search for a reaction's path, with the learned potential OrbMol-v2, 2 runs (25 atoms): 1,393 to 3,590 s each on 16 vCPUs (AMD EPYC).", "ωB97X-D3(BJ) saddle search and vibrations, and single points in four functionals, in PySCF (25 atoms): 3,733 s on 16 vCPUs (AMD EPYC).", "ωB97X-D3(BJ) relaxation of a complex, its vibrations, and single points in four functionals, in PySCF (25 atoms): 8,025 s on 16 vCPUs (AMD EPYC)."]}